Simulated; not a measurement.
{"property": "structure and energy of a dislocation's core", "host": "AlAs", "host_structure": "zinc-blende", "dislocation": "Frank partial of interstitial type", "burgers_vector": "1/3⟨111⟩, 3.28 Å long", "line": "⟨110⟩", "fault_plane": "{111}", "form": "Al core: 5/7 ring, with every atom fourfold; As core: a bonding that the learned potential proposed, split or spread over 7 Å (rings as seen along the line)", "series": "The Frank partial of interstitial type by host and by form, and the dislocations of AlAs.", "cell": "A periodic cell of 312 atoms, 8.0 Å long along the line, has two straight dislocations of opposite sign, joined by a ribbon of extrinsic stacking fault. Each lies 19 Å from the nearest other, and the cell was strained to cancel its mean stress, except along the line. The two cores are chemically unlike, and can carry opposite charges, which shifts each one's electrostatic potential.", "method": "Plane-wave PAW DFT, at 0 K, with no vibrations or spin–orbit coupling. Every run has a cutoff of 330 eV (the middle of its fade, and below the program's default for many elements), with the DFT code's larger frozen core for As, and Gaussian smearing of 0.01 eV. r²SCAN relaxed the structures, at its own lattice. The values in HSE06 and a dielectric-dependent r²SCAN hybrid (12.1% exact exchange, which is 1/ε∞ in r²SCAN) are single points on those. Each supercell's energy follows the DFT code's search for lower electronic states, magnetic ones included. Forces are under 0.005 eV/Å on a 1×1×2 k-mesh that is shifted by a quarter step. The final energies and bands are on Γ-centred meshes, of 1×1×6 in r²SCAN, and 1×1×4 in HSE06 and the dielectric-dependent r²SCAN hybrid.", "search": "Classical potentials, fitted to other crystals of this sort or to this one, relaxed 7854 starts from elasticity, some after heating. DFT relaxed 3 of their low or well-known forms. The learned potential PET-MAD then relaxed 320 random leaps from the lowest, and DFT relaxed 3 of its other forms. Only neutral, stoichiometric cells of this period were tried.", "definition": "Energies are for each Å of one dislocation, as the mean of the two. The excess is over the same atoms in the perfect crystal, and depends on this cell. The core's energy is that less the array's anisotropic elastic energy and the fault's, such that a lone dipole of width d along x has 2 E_core + 2 K ln(d/b) + γd. So it depends on the choice of b as the core's radius. The excess volume is the cell's over the crystal's for the same atoms, at the crystal's length along the line. Forms are compared by the core's energy, with r²SCAN's elastic and fault energies in every method.", "known_errors": "This kind of calculation missed its check against measurements. Only 4 of 11 HSE06 level depths were within a factor of 1.5 (median error 61%), and those of partials in CdTe, ZnSe and GaN, which charge each other in these cells, were 680–850% too deep. r²SCAN matched 9 of 11 imaged forms, no better than guessing, missing AlN's edge and GaN's mixed core. Two spacings in CdTe were 1% and 11% too wide. Energies and bond lengths are unchecked. For the lowest forms of 12 partials and Lomer dislocations, a cell with 1.8 times the atoms changed the core's energy by 0.005 eV/Å (2%) on average, and the array's HSE06 gap by 0.05 eV (5%). Split and metallic cores can change several times as much. In 19 random cases, twice as many leaps from another seed found a lower form twice, by up to 0.015 eV/Å (4%), and once missed the first search's, by 0.07 eV/Å (12%). In 58 tests of r²SCAN, PBEsol and RPBE on small cells, these settings gave forces within 0.5% of those at 600 eV with the default cores.", "doubts": ["Some of these results are doubtful; see the notes after them."], "excess_energy_eV_per_ang": {"r²SCAN": 1.039, "HSE06": 1.016, "dielectric-dependent r²SCAN hybrid": 1.073}, "agreement": "They span 0.057 eV/Å, or 5% of their mean size.", "in_r²SCAN": {"core_energy_eV_per_ang": 0.822, "elastic_energy_eV_per_ang": 0.202, "prefactor_K_eV_per_ang": 0.333, "fault_energy_mJ_per_m2": 24, "excess_volume_ang3_per_ang": 1.4, "crystal": {"lattice_ang": {"a": 5.68}, "stiffness_GPa": {"C11": 116, "C12": 55, "C44": 58}}}, "forms": {"energy_over_r²SCAN's_lowest_form_eV_per_ang": {"Al core: 5/7 ring, with every atom fourfold; As core: a bonding that the learned potential proposed, split or spread over 7 Å (rings as seen along the line)": {"r²SCAN": 0.0, "HSE06": 0.0, "dielectric-dependent r²SCAN hybrid": 0.0}, "Al core: 5/7 ring, with every atom fourfold; As core: a bonding that a classical potential proposed (rings as seen along the line)": {"r²SCAN": 0.128, "HSE06": 0.139, "dielectric-dependent r²SCAN hybrid": 0.138}}, "agreement": "No method puts another form more than 0.005 eV/Å below r²SCAN's lowest."}, "Kohn_Sham_levels": {"about": "In eV above the perfect crystal's valence edge, as the potential at the atoms farthest from the cores places it, and at the mesh's k-points. Each lowest_empty_level includes any fall that r²SCAN finds on a mesh with 3×3 points across the line, which catches valleys away from Γ. They include the shifts from the array's strain and its fault. Where has_gap is false, bands overlap or are partly filled. bands has up to four filled and four empty ones that reach into the gap (in a magnetic cell each is one spin's), each as its lowest and highest level, its filling, and at its end nearest mid-gap its shares within 2.3 bonds of the Al core and the As core (where an even spread gives 0.11).", "r²SCAN": {"crystal's_gap": 1.81, "highest_filled_level": 1.01, "lowest_empty_level": 1.03, "has_gap": true}, "HSE06": {"crystal's_gap": 2.09, "highest_filled_level": 1.06, "lowest_empty_level": 1.31, "has_gap": true, "sum_of_the_moments'_sizes_muB": 0.42, "bands": [[0.25, 0.42, 1.0, 0.88, 0.0], [0.25, 0.42, 1.0, 0.88, 0.0], [0.58, 1.06, 1.0, 0.0, 0.96], [0.58, 1.06, 1.0, 0.0, 0.96], [1.32, 2.13, 0.0, 0.91, 0.0], [1.32, 2.13, 0.0, 0.91, 0.0]]}, "dielectric-dependent r²SCAN hybrid": {"crystal's_gap": 2.35, "highest_filled_level": 1.05, "lowest_empty_level": 1.58, "has_gap": true, "sum_of_the_moments'_sizes_muB": 0.48}}, "structure_in_r²SCAN": {"about": "z is along the line, and y normal to {111}. The atoms nearest to a core are given as element, x, y and z in Å from its middle, and Löwdin charge in e (less the cell's mean). Atoms count as bonded within 1.2 times the crystal's bond, and like ones that share no unlike neighbour within 1.22 times their covalent radii's sum and 1.4 bonds (1.5 if both lack a neighbour). A core is named after the element of most of its oddly bonded atoms.", "cell_ang": [[20.88, -21.37, 0.06], [20.89, 21.37, 0.21], [0.0, 0.0, 8.03]], "Al core": {"period_ang": 4.02, "in_8.03_ang_of_line": {"rings_of_3_4_5_or_7_atoms": {"5": 4, "7": 6}, "atoms_without_their_four_usual_neighbours": {"Al bonded to 2 Al and 2 As": 4}}, "shortest_and_longest_bonds_ang": {"Al–As": [2.38, 2.64], "Al–Al": [2.61, 2.7]}, "least_and_greatest_bond_angle_deg": [83, 137], "least_and_greatest_Voronoi_volume_percent_over_the_crystal's": [-10.0, 11.2], "electron's_potential_energy_around_it_over_the_far_atoms'_eV": 0.01, "atoms": ["Al 0.59 -0.99 0.51 0.14", "Al 0.59 -0.99 4.52 0.14", "Al 1.30 0.60 6.47 0.13", "Al 1.30 0.60 2.45 0.13", "As -1.51 -1.83 5.55 -0.34", "As -1.52 -1.83 1.53 -0.34", "Al -2.57 -0.73 7.62 0.35", "Al -2.57 -0.73 3.60 0.35", "As -2.44 1.89 3.85 -0.35", "As -2.44 1.90 7.87 -0.35", "As 0.97 2.94 6.04 -0.34", "As 0.97 2.95 2.02 -0.34", "Al -0.33 3.37 4.01 0.37", "Al -0.33 3.37 8.02 0.37", "As 2.34 -2.68 0.15 -0.36", "As 2.34 -2.68 4.16 -0.36", "As 3.67 0.25 6.21 -0.35", "As 3.67 0.25 2.19 -0.35", "Al 3.61 -2.13 2.15 0.37", "Al 3.61 -2.13 6.17 0.37", "Al -1.41 -4.35 5.72 0.37", "Al -1.41 -4.35 1.71 0.37", "Al -3.68 2.73 1.85 0.34", "Al -3.68 2.73 5.87 0.34"]}, "As core": {"period_ang": 8.03, "in_8.03_ang_of_line": {"rings_of_3_4_5_or_7_atoms": {"4": 2, "5": 7, "7": 6}, "atoms_without_their_four_usual_neighbours": {"Al bonded to 5 As": 2, "As bonded to 3 Al and 1 As": 6}}, "shortest_and_longest_bonds_ang": {"Al–As": [2.36, 2.66], "As–As": [2.45, 2.52]}, "least_and_greatest_bond_angle_deg": [75, 162], "least_and_greatest_Voronoi_volume_percent_over_the_crystal's": [-11.6, 11.8], "electron's_potential_energy_around_it_over_the_far_atoms'_eV": 0.04, "atoms": ["As 0.68 0.25 2.05 -0.20", "As 0.68 0.25 6.09 -0.20", "Al -1.04 0.35 4.07 0.30", "Al -1.06 0.37 0.06 0.30", "As -2.45 -0.30 2.06 -0.37", "As -2.45 -0.30 6.08 -0.36", "Al 1.93 -1.84 1.97 0.32", "Al 1.93 -1.84 6.17 0.32", "As 2.00 2.31 6.08 -0.19", "As 2.01 2.31 2.07 -0.19", "As -1.38 2.76 4.07 -0.36", "As -1.38 2.78 0.05 -0.36", "As -0.09 -3.24 1.31 -0.18", "As -0.09 -3.24 6.83 -0.18", "Al 0.96 3.32 4.07 0.34", "Al 0.96 3.32 0.06 0.35", "Al -2.42 -2.66 6.18 0.34", "Al -2.42 -2.66 1.96 0.34", "As 3.16 -2.40 4.07 -0.35", "As 3.36 -2.39 0.06 -0.36", "Al -2.48 3.59 6.07 0.37", "Al -2.48 3.59 2.06 0.37"]}}, "notes_on_the_results": {"doubts": ["In r²SCAN this cell has little or no gap, so its energy and structure may depend on the few k-points along the line, and a hybrid's gap or moments there can be false.", "A core is split or spread over 7 Å, so its parts lie nearer to the other dislocation than its middle does, and its energy depends on this cell more than a compact one's."]}, "run_times": ["r²SCAN relaxations of a clean dipole's atoms and cell, in the DFT code, 5 runs (312 atoms): 552 to 2,714 s each on 16 vCPUs (AMD EPYC).", "r²SCAN band edges of a clean dipole, in the DFT code, 2 runs (312 atoms): 82 to 91 s each on 16 vCPUs (AMD EPYC).", "r²SCAN band edges of a clean dipole, in the DFT code (312 atoms): 32 s on one H200.", "r²SCAN single point of a clean dipole, with a search for lower electronic states, in the DFT code (312 atoms): 1,326 s on 16 vCPUs (AMD EPYC).", "HSE06 single point of a clean dipole, with a search for lower electronic states, in the DFT code (312 atoms): 86 s on one H200.", "dielectric-dependent r²SCAN hybrid single point of a clean dipole, with a search for lower electronic states, in the DFT code (312 atoms): 103 s on one H200.", "r²SCAN relaxations of the stacking fault alone, in the DFT code (14 atoms): 40 s on 8 vCPUs (AMD EPYC).", "a search for other forms of the cores, with the learned potential PET-MAD, 2 runs (312 atoms): 602 to 783 s each on 16 vCPUs (AMD EPYC).", "r²SCAN single point of the perfect supercell, with a search for lower electronic states, in the DFT code (288 atoms): 151 s on 16 vCPUs (AMD EPYC).", "HSE06 single point of the perfect supercell, with a search for lower electronic states, in the DFT code (288 atoms): 22 s on one H200.", "dielectric-dependent r²SCAN hybrid single point of the perfect supercell, with a search for lower electronic states, in the DFT code (288 atoms): 31 s on one H200."]}